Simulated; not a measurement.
{"subject": "Diffusion of B along the coincidence interface of Ru(0001) with Ti-terminated TiN(111)", "series": ["Solutes and the host's own atoms diffusing along the coincidence interface of Ru(0001) with Ti-terminated TiN(111), in which the moving element changes", "Diffusion of B along interfaces of Ru (hcp), in which the liner or cap changes"], "method": "Plane-wave PAW r²SCAN, at a cutoff of 510 eV, with no spin–orbit coupling, zero-point energy, tunnelling or entropy. The periodic cell has 187 sites and one defect, 10.8 Å from its images. Its size is fixed, as are the atoms at its second interface, 12.9 Å away through the Ru and 9.5 Å on the other side. The perfect crystal's cell has 96 sites, and meshes that are about as dense. A learned potential proposed the defect's forms and the hops between them, some of several atoms at once, from 4.5 Å into the Ru, where heights are negative, to 1.0 Å beyond the interface. The guest wasn't tried on the sites of the TiN or inside that, where it may lie lower. An optimiser of ours then relaxed on r²SCAN's forces the forms that might be lowest, and the forms and saddles of the lowest routes, aiming at 0.03 eV/Å, on 4 k-points and with a Gaussian smearing of 0.25 eV. Those runs had no spin. Hops in which atoms pass from site to site in a ring round the cell were left out. Each relaxed hop was traced from end to end, in steps that move no atom by more than about 1 Å, so a short one may have no points but its ends and its top. No frequencies were calculated. Each energy is a single point on 25 k-points, with a search for lower electronic states, extrapolated from a smearing of 0.15 eV. There the program solves a few k-points and interpolates to the rest, and the search's trials take a coarser mesh. The other methods are such single points on r²SCAN's deciding structures, on 25 k-points, scaled to their own volume of Ru: PBEsol (480 eV, lengths × 0.9954) and RPBE (480 eV, lengths × 1.0116). Lengths, charges and moments are r²SCAN's. A route is a chain of hops that carries B on without end, at least partly along the named direction, and its migration barrier is its highest point over that defect's lowest form. Each activation energy counts from the lowest state in its own cell, so where the interface binds the mover it can have a higher one than the crystal and still carry more. An activation energy adds the cost of forming that defect from the lowest state of B in the same cell, with the host's atoms taken from or given to the perfect crystal. B was made to travel only as an interstitial.", "known_errors": "In random cases without a gap, a second search, twice as hard and on another potential, changed the easiest direction's value by 0.03 eV on average (2% of the mean value), and by over 0.1 eV in 4 of 32, and the other direction's by 0.02 eV on average (1% of the mean value), and by over 0.1 eV in 3 of 32. In tests, mostly of metals' grain boundaries, a new search in a cell of about twice the area changed the easiest direction's value by 0.15 eV on average (8% of the mean value), and by over 0.1 eV in 7 of 12, and the other direction's by 0.13 eV on average (6% of the mean value), and by over 0.1 eV in 3 of 11. One ordered boundary or interface at 0 K isn't a real one, which is more disordered and has many routes.", "lab_check": "This sort missed its lab check, of activation energies along wires' interfaces. Differences between liners or caps were off by 0.39 eV, or 128% of their measured size. Real liners and caps are often amorphous, and ours are crystals.", "clean_interface": {"method": "r²SCAN", "surface_cells_of_wire_and_partner": [16, 13], "angle_between_their_shortest_lattice_vectors_deg": 13.9, "wire_strain_percent": 0, "partner_principal_strains_percent": [0.3, 0.3], "wire_thickness_A": 12.9, "partner_thickness_A": 9.5, "wire_atoms_in_a_full_layer": 16, "wire_atoms_added_at_the_interface": 0, "wires_outer_layers": [{"atoms": 16, "spacing_from_the_partners_first_layer_A": 2.24}], "pairs_across_the_interface": {"Ru-N": {"shortest_A": 3.45}, "Ru-Ti": {"shortest_A": 2.41, "within_3.67_A": {"pairs_per_nm2": 53.3, "mean_A": 2.99}}}, "work_of_separation_J_m2": 5.19, "work_of_parting_one_layer_within_the_wire_J_m2": 4.95, "found_by": "learned potentials' searches over translations and the number of the wire's atoms, with the lowest forms relaxed in r²SCAN. The orientation and termination were chosen, and the interface was kept sharp."}, "in_the_perfect_crystal": [{"defect": "B on a site", "searched": {"PET-MAD": {"starts": 5, "forms": 1}, "r²SCAN": {"forms": 1}}, "forms": [{"form": "A", "B": {"neighbours_A": {"Ru": [2.2, 2.2, 2.42, 2.43, 2.51, 2.52]}, "next_atom_beyond_those_A": 2.78, "Voronoi_volume_A3": 12.8, "from_the_nearest_Ru_site_A": 0.63, "Bader_charge_e": -0.16}, "over_the_lowest_form_eV": {"r²SCAN": 0.0}}], "lowest_form_over_the_lowest_state_of_B_here_eV": {"r²SCAN": 1.07, "PBEsol": 1.0, "RPBE": 1.1}}, {"defect": "B as an interstitial", "searched": {"PET-MAD": {"starts": 19, "forms": 2, "paths": 4}, "r²SCAN": {"forms": 1, "paths": 1}}, "forms": [{"form": "A", "B": {"neighbours_A": {"Ru": [2.01, 2.02, 2.02, 2.02, 2.02, 2.02]}, "next_atom_beyond_those_A": 3.33, "Voronoi_volume_A3": 8.2, "Bader_charge_e": -0.12}, "over_the_lowest_form_eV": {"r²SCAN": 0.0}}], "lowest_form_over_the_lowest_state_of_B_here_eV": {"r²SCAN": 0.0, "PBEsol": 0.0, "RPBE": 0.0}, "main_hops": [{"hop": 1, "between_forms": ["A", "A"], "atoms_that_move_A": [["B", 2.13]], "B_at_the_top": {"neighbours_A": {"Ru": [1.87, 1.87, 1.87]}, "next_atom_beyond_those_A": 2.62, "Voronoi_volume_A3": 9.5, "Bader_charge_e": 0.64}, "top_over_its_two_ends_eV": {"r²SCAN": [1.75, 1.75]}, "top_over_the_lowest_form_eV": {"r²SCAN": 1.75}}], "lowest_route_in_any_direction": {"hops_in_a_repeat": 2, "repeat_A": 4.26, "highest_hop": 1, "migration_barrier_eV": {"r²SCAN": 1.75, "PBEsol": 1.81, "RPBE": 1.67}}}], "at_the_interface": [{"defect": "B on a site", "searched": {"PET-MAD": {"starts": 28, "forms": 13}, "r²SCAN": {"forms": 1}}, "forms": [{"form": "A", "B": {"height_A": -1.57, "neighbours_A": {"Ru": [2.15, 2.3, 2.31, 2.33, 2.36, 2.57], "Ti": [2.46]}, "next_atom_beyond_those_A": 2.91, "Voronoi_volume_A3": 12.0, "from_the_nearest_Ru_site_A": 0.69, "Bader_charge_e": -0.4}, "over_the_lowest_form_eV": {"r²SCAN": 0.0}}], "lowest_form_over_the_lowest_state_of_B_here_eV": {"r²SCAN": 0.65, "PBEsol": 0.64, "RPBE": 0.7}}, {"defect": "B as an interstitial", "searched": {"PET-MAD": {"starts": 144, "forms": 22, "paths": 186}, "r²SCAN": {"forms": 9, "paths": 8, "further_tops_looked_at": 11}}, "forms": [{"form": "A", "B": {"height_A": -0.14, "neighbours_A": {"Ru": [1.94, 2.01, 2.03], "Ti": [2.11, 2.23, 2.23]}, "next_atom_beyond_those_A": 2.97, "Voronoi_volume_A3": 9.1, "Bader_charge_e": -0.65}, "over_the_lowest_form_eV": {"r²SCAN": 0.0}}, {"form": "B", "B": {"height_A": -2.03, "neighbours_A": {"Ru": [2.02, 2.02, 2.03, 2.05, 2.07, 2.1]}, "next_atom_beyond_those_A": 3.22, "Voronoi_volume_A3": 8.6, "Bader_charge_e": -0.14}, "over_the_lowest_form_eV": {"r²SCAN": 0.27}}, {"form": "C", "B": {"height_A": -0.16, "neighbours_A": {"Ru": [1.89, 2.0, 2.17], "Ti": [2.04, 2.26, 2.4]}, "next_atom_beyond_those_A": 2.86, "Voronoi_volume_A3": 9.5, "Bader_charge_e": -0.56}, "over_the_lowest_form_eV": {"r²SCAN": 0.91}}, {"form": "D", "B": {"height_A": -0.14, "neighbours_A": {"Ru": [1.94, 1.96, 2.03], "Ti": [2.14, 2.16, 2.29], "N": [2.54]}, "next_atom_beyond_those_A": 3.2, "Voronoi_volume_A3": 9.0, "Bader_charge_e": -0.59}, "over_the_lowest_form_eV": {"r²SCAN": 0.96}}, {"form": "E", "B": {"height_A": -0.19, "neighbours_A": {"Ru": [1.87, 2.07, 2.1], "Ti": [2.03, 2.29, 2.42]}, "next_atom_beyond_those_A": 2.96, "Voronoi_volume_A3": 9.5, "Bader_charge_e": -0.52}, "over_the_lowest_form_eV": {"r²SCAN": 1.13}}], "lowest_form_over_the_lowest_state_of_B_here_eV": {"r²SCAN": 0.0, "PBEsol": 0.0, "RPBE": 0.0}, "main_hops": [{"hop": 1, "between_forms": ["D", "E"], "atoms_that_move_A": [["B", 1.4]], "B_at_the_top": {"height_A": -0.2, "neighbours_A": {"Ru": [1.9, 1.97, 2.23], "Ti": [2.09, 2.2]}, "next_atom_beyond_those_A": 2.68, "Voronoi_volume_A3": 9.7, "Bader_charge_e": -0.48}, "top_over_its_two_ends_eV": {"r²SCAN": [0.46, 0.29]}, "top_over_the_lowest_form_eV": {"r²SCAN": 1.42}}, {"hop": 2, "between_forms": ["A", "E"], "atoms_that_move_A": [["B", 2.9]], "B_at_the_top": {"height_A": -0.19, "neighbours_A": {"Ru": [1.89, 1.94], "Ti": [2.13, 2.2]}, "next_atom_beyond_those_A": 2.46, "Voronoi_volume_A3": 9.8, "Bader_charge_e": -0.47}, "top_over_its_two_ends_eV": {"r²SCAN": [1.8, 0.67]}, "top_over_the_lowest_form_eV": {"r²SCAN": 1.8}}, {"hop": 3, "between_forms": ["A", "B"], "atoms_that_move_A": [["B", 2.37]], "B_at_the_top": {"height_A": -1.09, "neighbours_A": {"Ru": [1.85, 1.85]}, "next_atom_beyond_those_A": 2.27, "Voronoi_volume_A3": 10.1, "Bader_charge_e": 0.17}, "top_over_its_two_ends_eV": {"r²SCAN": [2.01, 1.74]}, "top_over_the_lowest_form_eV": {"r²SCAN": 2.01}}, {"hop": 4, "between_forms": ["B", "C"], "atoms_that_move_A": [["B", 2.83]], "B_at_the_top": {"height_A": -1.17, "neighbours_A": {"Ru": [1.85, 1.87, 2.03, 2.14], "Ti": [2.3]}, "next_atom_beyond_those_A": 2.63, "Voronoi_volume_A3": 9.6, "Bader_charge_e": 0.15}, "top_over_its_two_ends_eV": {"r²SCAN": [1.78, 1.14]}, "top_over_the_lowest_form_eV": {"r²SCAN": 2.05}}], "lowest_route_along_[2-1-10]": {"hops_in_a_repeat": 9, "repeat_A": {"[2-1-10]": 10.82, "[01-10]": 0.0}, "highest_hop": 4, "migration_barrier_eV": {"r²SCAN": 2.05, "PBEsol": 2.07, "RPBE": 1.89}}, "lowest_route_along_[01-10]": {"hops_in_a_repeat": 9, "repeat_A": {"[2-1-10]": 5.41, "[01-10]": 9.37}, "highest_hop": 4, "migration_barrier_eV": {"r²SCAN": 2.05, "PBEsol": 2.07, "RPBE": 1.89}}}], "result": {"in the perfect crystal": {"carried_in_r²SCAN_by": "B as an interstitial", "activation_energy_eV": {"r²SCAN": 1.75, "PBEsol": 1.81, "RPBE": 1.67}}, "along [2-1-10]": {"carried_in_r²SCAN_by": "B as an interstitial", "activation_energy_eV": {"r²SCAN": 2.05, "PBEsol": 2.07, "RPBE": 1.89}}, "along [01-10]": {"carried_in_r²SCAN_by": "B as an interstitial", "activation_energy_eV": {"r²SCAN": 2.05, "PBEsol": 2.07, "RPBE": 1.89}}, "segregation_energy_eV_negative_if_bound": {"r²SCAN": -1.11, "PBEsol": -1.14, "RPBE": -1.01}, "easiest_top_over_the_lowest_state_in_the_perfect_crystal_eV": {"r²SCAN": 0.94, "PBEsol": 0.93, "RPBE": 0.88}, "easiest_direction_less_the_perfect_crystal_eV": {"r²SCAN": 0.3, "PBEsol": 0.27, "RPBE": 0.22}, "agreement": "The methods agree on the sign. In r²SCAN, PBEsol and RPBE the activation energy is higher along the interface. They span 0.08 eV, or 27% of the largest.", "with_the_segregation_energy_counted": {"about": "That difference plus the segregation energy is the change in the activation energy of the flux of B, while it's dilute and in equilibrium with the perfect crystal. A strongly bound one soon fills its sites, and then gains less.", "easiest_direction_less_the_perfect_crystal_eV": {"r²SCAN": -0.81, "PBEsol": -0.88, "RPBE": -0.79}, "agreement": "The methods agree on the sign. In r²SCAN, PBEsol and RPBE that flux has a lower activation energy along the interface. They span 0.09 eV, or 10% of the largest."}, "log10_rates": {"about": "The common logarithm of (kT/h) exp(−E/kT), per second, with that activation energy as E. The prefactor is assumed, and entropies and correlation are left out, so it may be off by a few powers of ten.", "at_100_C": {"easiest direction": {"r²SCAN": -14.8, "PBEsol": -15.1, "RPBE": -12.6, "spread": 2.5}, "perfect crystal": {"r²SCAN": -10.7, "PBEsol": -11.6, "RPBE": -9.7, "spread": 1.9}}, "at_400_C": {"easiest direction": {"r²SCAN": -2.2, "PBEsol": -2.4, "RPBE": -1.0, "spread": 1.4}, "perfect crystal": {"r²SCAN": 0.0, "PBEsol": -0.4, "RPBE": 0.6, "spread": 1.0}}}}, "structures": {"of": "B as an interstitial, at the interface, relaxed in r²SCAN", "cell_A": [[10.8172, 0.0, 0.0], [-5.4086, 9.368, 0.0], [5.4086, -3.1227, 22.3658]], "interface_at_z_A": 11.18, "symbols": "Ru Ru Ru Ru Ru Ru Ru Ru Ru Ru Ru Ru Ru Ru Ru Ru N N N N N N N N N N N N N Ti Ti Ti Ti Ti Ti Ti Ti Ti Ti Ti Ti Ti Ru Ru Ru Ru Ru Ru Ru Ru Ru Ru Ru Ru Ru Ru Ru Ru Ru Ru Ru Ru Ru Ru Ru Ru Ru Ru Ru Ru Ru Ru Ru Ru Ru Ru Ru Ru Ru Ru Ru Ru Ru Ru Ru Ru Ru Ru Ru Ru Ru Ru Ru Ru Ru Ru Ru Ru Ru Ru Ru Ru Ru Ru Ru Ru Ru Ru Ru Ru Ru Ru Ru Ru Ru Ru Ru Ru Ru Ru Ru Ru Ti Ti Ti Ti Ti Ti Ti Ti Ti Ti Ti Ti Ti N N N N N N N N N N N N N Ti Ti Ti Ti Ti Ti Ti Ti Ti Ti Ti Ti Ti N N N N N N N N N N N N N Ti Ti Ti Ti Ti Ti Ti Ti Ti Ti Ti Ti Ti B", "lowest_form_A": [[1.18, 5.91, 21.86], [5.34, -1.08, 21.86], [3.97, 1.2, 21.75], [2.53, 3.52, 21.76], [3.86, 5.81, 21.76], [8.02, -1.2, 21.86], [6.76, 1.18, 21.76], [5.32, 3.51, 21.74], [6.6, 5.89, 21.74], [10.68, -1.15, 21.75], [9.41, 1.17, 21.76], [8.02, 3.59, 21.74], [9.32, 6.0, 21.76], [13.42, -1.06, 21.76], [12.06, 1.21, 21.77], [10.7, 3.58, 21.75], [9.99, 3.34, 18.35], [12.06, 1.21, 18.32], [2.09, 4.08, 18.36], [14.12, -0.96, 18.36], [4.12, 1.94, 18.35], [5.0, 4.84, 18.37], [0.02, 6.22, 18.4], [6.19, -0.24, 18.4], [7.04, 2.65, 18.37], [7.91, 5.51, 18.37], [8.33, -2.35, 18.4], [9.15, 0.51, 18.36], [11.24, -1.65, 18.35], [8.7, 2.21, 19.55], [10.82, 0.04, 19.5], [11.66, 2.86, 19.5], [12.87, -2.19, 19.55], [2.87, 0.72, 19.5], [3.78, 3.61, 19.55], [9.57, 5.0, 19.54], [4.91, -1.5, 19.53], [5.77, 1.47, 19.54], [6.65, 4.33, 19.54], [1.76, 5.74, 19.53], [7.88, -0.61, 19.53], [4.61, 6.52, 19.54], [10.67, 0.45, 1.58], [9.34, 2.79, 1.55], [8.0, 5.11, 1.52], [6.62, 7.46, 1.55], [2.57, 0.4, 1.58], [1.25, 2.79, 1.58], [-0.1, 5.11, 1.53], [-1.47, 7.43, 1.53], [5.26, 0.41, 1.53], [3.94, 2.77, 1.54], [2.6, 5.14, 1.53], [1.23, 7.46, 1.5], [7.96, 0.44, 1.53], [6.62, 2.77, 1.52], [5.28, 5.13, 1.52], [3.92, 7.49, 1.53], [9.3, -0.34, 3.65], [7.97, 2.0, 3.64], [6.62, 4.34, 3.63], [5.26, 6.68, 3.64], [1.2, -0.35, 3.66], [-0.14, 2.01, 3.66], [-1.48, 4.35, 3.64], [-2.84, 6.67, 3.63], [3.92, -0.36, 3.65], [2.58, 2.0, 3.66], [1.23, 4.36, 3.64], [-0.13, 6.68, 3.64], [6.62, -0.35, 3.63], [5.27, 1.99, 3.64], [3.92, 4.34, 3.64], [2.56, 6.69, 3.64], [7.95, 0.46, 5.8], [6.62, 2.8, 5.78], [5.26, 5.12, 5.81], [3.9, 7.47, 5.79], [10.65, 0.44, 5.79], [9.3, 2.8, 5.8], [7.95, 5.13, 5.8], [6.59, 7.45, 5.8], [2.54, 0.43, 5.78], [1.21, 2.79, 5.78], [-0.16, 5.14, 5.81], [-1.51, 7.45, 5.78], [5.25, 0.44, 5.8], [3.92, 2.79, 5.8], [2.56, 5.13, 5.81], [1.2, 7.47, 5.8], [9.29, -0.33, 7.92], [7.96, 2.04, 7.93], [6.6, 4.35, 7.94], [5.23, 6.67, 7.92], [11.97, -0.35, 7.87], [10.66, 2.03, 7.87], [9.3, 4.37, 7.92], [7.92, 6.69, 7.92], [3.85, -0.37, 7.88], [2.56, 1.99, 7.86], [1.2, 4.36, 7.9], [-0.18, 6.7, 7.93], [6.6, -0.33, 7.9], [5.27, 2.03, 7.9], [3.9, 4.33, 7.91], [2.55, 6.68, 7.93], [8.03, 0.52, 10.04], [6.62, 2.8, 10.08], [5.22, 5.09, 10.09], [3.85, 7.51, 10.07], [10.62, 0.52, 9.98], [9.37, 2.86, 10.06], [7.92, 5.17, 10.09], [6.49, 7.5, 10.07], [2.46, 0.4, 9.97], [1.23, 2.79, 9.94], [-0.1, 5.16, 10.06], [-1.56, 7.47, 10.06], [5.06, 0.5, 9.94], [3.9, 2.71, 10.05], [2.55, 5.11, 10.07], [1.18, 7.37, 10.03], [7.54, 7.19, 12.29], [9.53, 5.05, 12.29], [5.04, -1.42, 12.35], [0.75, 2.91, 12.3], [1.66, 5.79, 12.34], [7.95, -0.78, 12.44], [3.01, 0.78, 12.3], [3.77, 3.66, 12.3], [4.62, 6.45, 12.29], [10.87, -0.11, 12.31], [5.89, 1.46, 12.33], [6.68, 4.32, 12.3], [8.73, 2.12, 12.3], [-1.63, 6.72, 13.5], [0.41, 4.57, 13.47], [1.27, 7.44, 13.54], [2.49, 2.44, 13.43], [3.33, 5.31, 13.49], [9.62, -1.23, 13.52], [4.61, 0.25, 13.5], [5.41, 3.14, 13.48], [6.28, 6.01, 13.47], [12.55, -0.48, 13.44], [7.51, 0.94, 13.54], [8.32, 3.82, 13.47], [10.41, 1.64, 13.44], [7.93, 5.52, 14.68], [9.99, 3.36, 14.67], [0.02, 6.23, 14.69], [12.08, 1.21, 14.64], [2.09, 4.09, 14.67], [2.94, 6.96, 14.71], [3.34, -0.96, 14.67], [4.16, 1.94, 14.68], [5.0, 4.82, 14.68], [11.26, -1.68, 14.68], [6.25, -0.24, 14.72], [7.07, 2.64, 14.69], [9.18, 0.49, 14.69], [9.57, 5.04, 15.93], [11.65, 2.88, 15.9], [1.67, 5.77, 15.94], [2.92, 0.73, 15.9], [3.75, 3.62, 15.91], [4.6, 6.49, 15.93], [5.0, -1.44, 15.94], [5.82, 1.45, 15.93], [6.66, 4.33, 15.92], [12.92, -2.16, 15.92], [7.91, -0.72, 15.95], [8.74, 2.16, 15.92], [10.83, 0.0, 15.91], [8.32, 3.83, 17.16], [10.4, 1.68, 17.16], [0.42, 4.57, 17.17], [12.49, -0.47, 17.16], [2.49, 2.42, 17.15], [3.33, 5.3, 17.17], [9.16, 6.72, 17.17], [4.57, 0.25, 17.17], [5.39, 3.13, 17.16], [6.26, 6.02, 17.16], [6.65, -1.92, 17.21], [7.48, 0.97, 17.17], [9.57, -1.19, 17.18], [6.45, -0.28, 11.04]], "top_of_the_easiest_route_A": [[1.18, 5.91, 21.86], [5.34, -1.08, 21.86], [3.97, 1.2, 21.75], [2.53, 3.52, 21.76], [3.86, 5.81, 21.76], [8.02, -1.2, 21.86], [6.76, 1.18, 21.76], [5.32, 3.51, 21.74], [6.6, 5.89, 21.74], [10.68, -1.15, 21.75], [9.41, 1.17, 21.76], [8.02, 3.59, 21.74], [9.32, 6.0, 21.76], [13.42, -1.06, 21.76], [12.06, 1.21, 21.77], [10.7, 3.58, 21.75], [9.99, 3.34, 18.35], [12.06, 1.21, 18.32], [2.09, 4.08, 18.36], [14.12, -0.96, 18.36], [4.12, 1.94, 18.35], [5.0, 4.84, 18.37], [0.02, 6.22, 18.4], [6.19, -0.24, 18.4], [7.04, 2.65, 18.37], [7.91, 5.51, 18.37], [8.33, -2.35, 18.4], [9.15, 0.51, 18.36], [11.24, -1.65, 18.35], [8.7, 2.21, 19.55], [10.82, 0.04, 19.5], [11.66, 2.86, 19.5], [12.87, -2.19, 19.55], [2.87, 0.72, 19.5], [3.78, 3.61, 19.55], [9.57, 5.0, 19.54], [4.91, -1.5, 19.53], [5.77, 1.47, 19.54], [6.65, 4.33, 19.54], [1.76, 5.74, 19.53], [7.88, -0.61, 19.53], [4.61, 6.52, 19.54], [10.68, 0.45, 1.58], [9.36, 2.79, 1.54], [8.01, 5.11, 1.52], [6.64, 7.46, 1.55], [2.59, 0.41, 1.58], [1.26, 2.79, 1.58], [-0.08, 5.11, 1.53], [-1.46, 7.43, 1.53], [5.28, 0.41, 1.53], [3.95, 2.77, 1.55], [2.61, 5.14, 1.53], [1.24, 7.46, 1.5], [7.97, 0.44, 1.53], [6.64, 2.77, 1.52], [5.3, 5.13, 1.52], [3.93, 7.49, 1.53], [9.32, -0.34, 3.65], [7.99, 2.0, 3.64], [6.64, 4.34, 3.63], [5.28, 6.68, 3.64], [1.23, -0.35, 3.67], [-0.12, 2.02, 3.66], [-1.46, 4.36, 3.64], [-2.82, 6.68, 3.64], [3.95, -0.36, 3.65], [2.6, 2.0, 3.67], [1.25, 4.36, 3.65], [-0.11, 6.69, 3.64], [6.64, -0.35, 3.64], [5.3, 1.99, 3.64], [3.95, 4.35, 3.64], [2.58, 6.7, 3.64], [7.98, 0.46, 5.8], [6.65, 2.79, 5.81], [5.29, 5.12, 5.81], [3.93, 7.48, 5.82], [10.69, 0.46, 5.77], [9.35, 2.81, 5.79], [7.99, 5.14, 5.8], [6.63, 7.46, 5.8], [2.58, 0.43, 5.79], [1.24, 2.8, 5.78], [-0.12, 5.14, 5.81], [-1.48, 7.46, 5.81], [5.29, 0.44, 5.82], [3.96, 2.78, 5.8], [2.6, 5.14, 5.8], [1.23, 7.47, 5.82], [9.33, -0.3, 7.9], [8.02, 2.04, 7.89], [6.66, 4.32, 7.93], [5.25, 6.66, 7.91], [12.0, -0.34, 7.86], [10.7, 2.05, 7.86], [9.35, 4.38, 7.91], [7.95, 6.69, 7.93], [3.91, -0.35, 7.91], [2.59, 1.99, 7.86], [1.25, 4.37, 7.9], [-0.15, 6.7, 7.94], [6.63, -0.32, 7.94], [5.31, 2.0, 7.93], [3.94, 4.31, 7.9], [2.58, 6.71, 7.94], [7.94, 0.58, 10.06], [6.79, 2.72, 10.11], [5.31, 4.66, 10.17], [3.61, 7.79, 10.16], [10.66, 0.56, 9.97], [9.43, 2.88, 10.06], [7.99, 5.14, 10.09], [6.61, 7.56, 10.09], [2.5, 0.41, 9.96], [1.3, 2.81, 9.95], [-0.04, 5.17, 10.06], [-1.55, 7.49, 10.08], [5.24, 0.37, 10.06], [3.89, 2.61, 10.06], [2.63, 5.15, 10.08], [1.15, 7.47, 10.06], [7.53, 7.18, 12.32], [9.53, 5.04, 12.28], [5.02, -1.44, 12.34], [0.73, 2.9, 12.3], [1.64, 5.79, 12.32], [7.88, -0.74, 12.38], [2.99, 0.78, 12.31], [3.73, 3.64, 12.31], [4.58, 6.44, 12.29], [10.84, -0.1, 12.31], [5.85, 1.47, 12.29], [6.67, 4.32, 12.35], [8.71, 2.14, 12.31], [-1.64, 6.72, 13.5], [0.4, 4.57, 13.48], [1.24, 7.44, 13.52], [2.47, 2.43, 13.44], [3.31, 5.3, 13.49], [9.56, -1.22, 13.49], [4.6, 0.25, 13.49], [5.39, 3.14, 13.48], [6.26, 6.0, 13.47], [12.52, -0.48, 13.45], [7.47, 0.95, 13.51], [8.32, 3.82, 13.48], [10.38, 1.63, 13.44], [7.92, 5.52, 14.69], [9.98, 3.35, 14.68], [0.0, 6.24, 14.68], [12.06, 1.2, 14.64], [2.07, 4.09, 14.66], [2.91, 6.97, 14.69], [3.33, -0.96, 14.67], [4.15, 1.93, 14.68], [4.99, 4.82, 14.69], [11.24, -1.69, 14.68], [6.22, -0.24, 14.69], [7.06, 2.63, 14.69], [9.15, 0.48, 14.68], [9.57, 5.04, 15.93], [11.64, 2.88, 15.9], [1.66, 5.77, 15.94], [2.91, 0.73, 15.9], [3.74, 3.62, 15.92], [4.58, 6.5, 15.93], [4.99, -1.44, 15.94], [5.81, 1.45, 15.93], [6.65, 4.33, 15.92], [12.9, -2.16, 15.92], [7.9, -0.72, 15.94], [8.73, 2.16, 15.92], [10.82, 0.0, 15.9], [8.32, 3.83, 17.16], [10.39, 1.68, 17.16], [0.41, 4.57, 17.17], [12.48, -0.47, 17.15], [2.48, 2.42, 17.16], [3.33, 5.3, 17.16], [9.15, 6.72, 17.17], [4.56, 0.24, 17.17], [5.39, 3.14, 17.16], [6.25, 6.02, 17.16], [6.65, -1.92, 17.2], [7.47, 0.97, 17.17], [9.56, -1.19, 17.17], [4.91, 6.46, 10.02]]}, "run_times": ["search for forms and paths on the learned potential PET-MAD, 13 runs (96 to 188 atoms): 2 to 3,117 s each on 8 vCPUs (AMD EPYC, Intel Xeon).", "search for forms and paths on the learned potential PET-MAD (188 atoms): 2,220 s on 16 vCPUs (Intel Xeon).", "r²SCAN relaxations of forms, paths and saddles in the DFT code, 26 runs (187 to 188 atoms): 117 to 2,760 s each on 16 vCPUs (AMD EPYC, AMD EPYC 9755, Intel Xeon, Intel Xeon 6975P-C).", "r²SCAN single point, with a search for lower electronic states, in the DFT code, 10 runs (187 to 188 atoms): 75 to 98 s each on one H100.", "PBEsol stresses of the perfect crystal, for its lattice, in the DFT code (2 atoms): 13 s on 16 vCPUs (AMD EPYC).", "PBEsol single point, with a search for lower electronic states, in the DFT code, 4 runs (187 to 188 atoms): 45 to 62 s each on one H100.", "RPBE stresses of the perfect crystal, for its lattice, in the DFT code (2 atoms): 13 s on 16 vCPUs (AMD EPYC).", "RPBE single point, with a search for lower electronic states, in the DFT code, 4 runs (187 to 188 atoms): 42 to 50 s each on one H100.", "r²SCAN single point, with a search for lower electronic states, in the DFT code (187 atoms): 119 s on one H200.", "PBEsol single point, with a search for lower electronic states, in the DFT code (187 atoms): 71 s on one H200.", "RPBE single point, with a search for lower electronic states, in the DFT code (187 atoms): 74 s on one H200.", "r²SCAN relaxations of forms, paths and saddles in the DFT code, 3 runs (96 to 97 atoms): 271 to 874 s each on 8 vCPUs (AMD EPYC, Intel Xeon).", "r²SCAN single point, with a search for lower electronic states, in the DFT code, 4 runs (96 to 97 atoms): 584 to 2,188 s each on 8 vCPUs (AMD EPYC, Intel Xeon).", "PBEsol single point, with a search for lower electronic states, in the DFT code, 4 runs (96 to 97 atoms): 355 to 631 s each on 8 vCPUs (AMD EPYC, AMD EPYC 9755).", "RPBE single point, with a search for lower electronic states, in the DFT code, 4 runs (96 to 97 atoms): 338 to 982 s each on 8 vCPUs (AMD EPYC, AMD EPYC 9755, Intel Xeon)."]}